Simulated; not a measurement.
{"series": "B in silicides, at vacancies", "what_changes": "the host", "about": "These values are gathered from the members' own records, and the series may have further members that aren't given here. A pair of members is compared in the methods that have both. The methods disagree on it if two put it in opposite orders, each by more than any stated margin, and it's otherwise too close to tell if one is within that margin. Signs are counted likewise. A percentage is null where the mean size is within the margin. Agreement between methods doesn't show that they're right.", "quantities": [{"quantity": "the static solution energy from the guest's element, with the removed atom going to its own pure element, in eV", "methods_and_checks": ["The guest's element is taken as α-rhombohedral B. Calculated in VASP, in an ideal crystal, at r²SCAN's structures, which began from learned potentials' searches. The other methods are single points. We found no sound measurement for this sort of guest and host, so these values are unchecked."], "members": [{"member": "C49 TiSi₂ (Si site)", "note": "Si has 2 kinds of site, and its lowest vacancy found is on the Wyckoff site 4c with or without the guest.", "r²SCAN": 0.33, "r²SCAN+rVV10": 0.35, "PBEsol": 0.57, "RPBE": 0.4}, {"member": "C49 TiSi₂ (Ti site)", "note": "That vacancy isn't a plain one: with the guest a host atom leaves its site.", "r²SCAN": 4.47, "r²SCAN+rVV10": 4.48, "PBEsol": 4.25, "RPBE": 3.96}, {"member": "TiSi (Si site)", "r²SCAN": 0.53, "r²SCAN+rVV10": 0.54, "PBEsol": 0.65, "RPBE": 0.54}, {"member": "TiSi (Ti site)", "note": "That vacancy isn't a plain one: with the guest a host atom leaves its site.", "r²SCAN": 3.72, "r²SCAN+rVV10": 3.72, "PBEsol": 3.36, "RPBE": 3.31}, {"member": "TiSi₂ (Si site)", "r²SCAN": 1.79, "r²SCAN+rVV10": 1.87, "PBEsol": 2.19, "RPBE": 1.84}, {"member": "TiSi₂ (Ti site)", "r²SCAN": 4.46, "r²SCAN+rVV10": 4.55, "PBEsol": 4.56, "RPBE": 4.21}, {"member": "Ti₅Si₃ (Si site)", "r²SCAN": 1.23, "r²SCAN+rVV10": 1.25, "PBEsol": 1.35, "RPBE": 1.21}, {"member": "Ti₅Si₃ (Ti site)", "note": "Ti has 2 kinds of site, and its lowest vacancy found is on the Wyckoff site 4d with or without the guest. That vacancy isn't a plain one: with the guest a host atom takes another element's site. The guest is hardly bound, or repelled, at the places tried near that vacancy, and one further off may bind it more.", "r²SCAN": 2.89, "r²SCAN+rVV10": 2.87, "PBEsol": 2.61, "RPBE": 2.65}, {"member": "VSi₂ (Si site)", "r²SCAN": 1.3, "r²SCAN+rVV10": 1.32, "PBEsol": 1.42, "RPBE": 1.29}, {"member": "VSi₂ (V site)", "r²SCAN": 4.16, "r²SCAN+rVV10": 4.25, "PBEsol": 4.21, "RPBE": 3.91}, {"member": "CoSi (Co site)", "note": "Its own record lists a doubt.", "r²SCAN": 3.78, "r²SCAN+rVV10": 3.82, "PBEsol": 3.85, "RPBE": 3.61}, {"member": "CoSi (Si site)", "note": "Its own record lists a doubt.", "r²SCAN": 1.65, "r²SCAN+rVV10": 1.68, "PBEsol": 1.74, "RPBE": 1.58}, {"member": "CoSi₂ (Co site)", "note": "In the lowest interstitial at least one of the host's atoms has left its own site, which may take a high barrier. The values assume that such an atom stays near, though it may go off altogether and leave the guest with a vacancy. By the quicker settings, the guest in the undisturbed crystal lies about 1.7 eV higher, and would have a higher solution energy, a stronger binding to vacancies and perhaps a lower barrier, by up to that much. Its own record lists a doubt.", "r²SCAN": 1.4, "r²SCAN+rVV10": 1.36, "PBEsol": 1.64, "RPBE": 1.54}, {"member": "CoSi₂ (Si site)", "note": "In the lowest interstitial at least one of the host's atoms has left its own site, which may take a high barrier. The values assume that such an atom stays near, though it may go off altogether and leave the guest with a vacancy. By the quicker settings, the guest in the undisturbed crystal lies about 1.7 eV higher, and would have a higher solution energy, a stronger binding to vacancies and perhaps a lower barrier, by up to that much. Its own record lists a doubt.", "r²SCAN": 1.81, "r²SCAN+rVV10": 1.83, "PBEsol": 1.93, "RPBE": 1.64}, {"member": "NiSi (Ni site)", "r²SCAN": 3.04, "r²SCAN+rVV10": 3.07, "PBEsol": 3.07, "RPBE": 2.86}, {"member": "NiSi (Si site)", "r²SCAN": 1.38, "r²SCAN+rVV10": 1.39, "PBEsol": 1.54, "RPBE": 1.39}, {"member": "NiSi₂ (Ni site)", "r²SCAN": 3.47, "r²SCAN+rVV10": 3.45, "PBEsol": 3.15, "RPBE": 2.97}, {"member": "NiSi₂ (Si site)", "r²SCAN": 1.43, "r²SCAN+rVV10": 1.43, "PBEsol": 1.61, "RPBE": 1.56}, {"member": "Ni₂Si (Ni site)", "note": "Ni has 2 kinds of site, and its lowest vacancy found is on the Wyckoff site 4c alone, and on another site 4c with the guest, so the binding energy includes that move. That vacancy isn't a plain one: with the guest a host atom takes another element's site.", "r²SCAN": 2.59, "r²SCAN+rVV10": 2.58, "PBEsol": 2.52, "RPBE": 2.58}, {"member": "Ni₂Si (Si site)", "r²SCAN": 1.27, "r²SCAN+rVV10": 1.29, "PBEsol": 1.4, "RPBE": 1.24}, {"member": "Ni₃Si (Ni site)", "note": "Its own record lists a doubt.", "r²SCAN": 1.03, "r²SCAN+rVV10": 1.03, "PBEsol": 0.97, "RPBE": 1.05}, {"member": "Ni₃Si (Si site)", "note": "Its own record lists a doubt.", "r²SCAN": 2.44, "r²SCAN+rVV10": 2.48, "PBEsol": 2.58, "RPBE": 2.36}, {"member": "ZrSi₂ (Si site)", "note": "Si has 2 kinds of site, and its lowest vacancy found is on the Wyckoff site 4c with or without the guest.", "r²SCAN": 0.27, "r²SCAN+rVV10": 0.29, "PBEsol": 0.58, "RPBE": 0.39}, {"member": "ZrSi₂ (Zr site)", "note": "That vacancy isn't a plain one: with the guest a host atom leaves its site.", "r²SCAN": 4.65, "r²SCAN+rVV10": 4.66, "PBEsol": 4.5, "RPBE": 4.26}, {"member": "NbSi₂ (Nb site)", "r²SCAN": 4.3, "r²SCAN+rVV10": 4.4, "PBEsol": 4.37, "RPBE": 4.08}, {"member": "NbSi₂ (Si site)", "r²SCAN": 1.65, "r²SCAN+rVV10": 1.68, "PBEsol": 1.78, "RPBE": 1.61}, {"member": "MoSi₂ (Mo site)", "note": "Its own record lists a doubt.", "r²SCAN": 5.42, "r²SCAN+rVV10": 5.51, "PBEsol": 5.32, "RPBE": 5.02}, {"member": "MoSi₂ (Si site)", "note": "Its own record lists a doubt.", "r²SCAN": 1.64, "r²SCAN+rVV10": 1.66, "PBEsol": 1.72, "RPBE": 1.56}, {"member": "Mo₃Si (Mo site)", "r²SCAN": 2.36, "r²SCAN+rVV10": 2.38, "PBEsol": 2.26, "RPBE": 2.15}, {"member": "Mo₃Si (Si site)", "r²SCAN": 1.9, "r²SCAN+rVV10": 1.92, "PBEsol": 1.97, "RPBE": 1.84}, {"member": "CsCl-type RuSi (Ru site)", "note": "That vacancy isn't a plain one: with the guest a host atom leaves its site.", "r²SCAN": 4.07, "r²SCAN+rVV10": 4.17, "PBEsol": 4.01, "RPBE": 3.73}, {"member": "CsCl-type RuSi (Si site)", "r²SCAN": 1.58, "r²SCAN+rVV10": 1.67, "PBEsol": 1.9, "RPBE": 1.61}, {"member": "RhSi (Rh site)", "r²SCAN": 3.79, "r²SCAN+rVV10": 3.84, "PBEsol": 3.73, "RPBE": 3.55}, {"member": "RhSi (Si site)", "r²SCAN": 2.03, "r²SCAN+rVV10": 2.04, "PBEsol": 2.04, "RPBE": 1.94}, {"member": "Pd₂Si (Pd site)", "note": "Pd has 2 kinds of site, and its lowest vacancy found is on the Wyckoff site 3g with or without the guest. The guest is hardly bound, or repelled, at the places tried near that vacancy, and one further off may bind it more.", "r²SCAN": 2.62, "r²SCAN+rVV10": 2.74, "PBEsol": 2.77, "RPBE": 2.48}, {"member": "Pd₂Si (Si site)", "note": "Si has 2 kinds of site, and its lowest vacancy found is on the Wyckoff site 2c alone, and on the site 1b with the guest, so the binding energy includes that move.", "r²SCAN": 1.78, "r²SCAN+rVV10": 1.77, "PBEsol": 1.78, "RPBE": 1.74}, {"member": "TaSi₂ (Si site)", "r²SCAN": 1.41, "r²SCAN+rVV10": 1.44, "PBEsol": 1.55, "RPBE": 1.38}, {"member": "TaSi₂ (Ta site)", "r²SCAN": 4.27, "r²SCAN+rVV10": 4.37, "PBEsol": 4.32, "RPBE": 4.0}, {"member": "WSi₂ (Si site)", "note": "Its own record lists a doubt.", "r²SCAN": 1.45, "r²SCAN+rVV10": 1.48, "PBEsol": 1.54, "RPBE": 1.38}, {"member": "WSi₂ (W site)", "note": "Its own record lists a doubt.", "r²SCAN": 5.17, "r²SCAN+rVV10": 5.27, "PBEsol": 5.1, "RPBE": 4.76}], "agreement": {"margin": 0.03, "all methods": {"on_each_member's_sign": {"agree": 40, "disagree": 0}, "on_each_pair's_order": {"agree": 740, "disagree": 16, "too_close_to_tell": 24}}, "r²SCAN+rVV10 against r²SCAN": {"on_each_member's_sign": {"agree": 40, "disagree": 0}, "on_each_pair's_order": {"agree": 760, "disagree": 0, "too_close_to_tell": 20}, "mean_difference": 0.0343, "mean_absolute_difference_as_percent_of_the_mean_size": 1.6, "mean_absolute_difference_in_changes_between_members_as_percent_of_their_mean_size": 2.8}, "PBEsol against r²SCAN": {"on_each_member's_sign": {"agree": 40, "disagree": 0}, "on_each_pair's_order": {"agree": 745, "disagree": 12, "too_close_to_tell": 23}, "mean_difference": 0.047, "mean_absolute_difference_as_percent_of_the_mean_size": 5.6, "mean_absolute_difference_in_changes_between_members_as_percent_of_their_mean_size": 11.5}, "RPBE against r²SCAN": {"on_each_member's_sign": {"agree": 40, "disagree": 0}, "on_each_pair's_order": {"agree": 747, "disagree": 4, "too_close_to_tell": 29}, "mean_difference": -0.134, "mean_absolute_difference_as_percent_of_the_mean_size": 6.5, "mean_absolute_difference_in_changes_between_members_as_percent_of_their_mean_size": 12.3}}}, {"quantity": "the static binding energy of an interstitial guest to the vacancy, positive where they attract, in eV", "methods_and_checks": ["Calculated in VASP, in an ideal crystal, at r²SCAN's structures, which began from learned potentials' searches. The other methods are single points. We found no sound measurement for this sort of guest and host, so these values are unchecked."], "members": [{"member": "C49 TiSi₂ (Si site)", "note": "Si has 2 kinds of site, and its lowest vacancy found is on the Wyckoff site 4c with or without the guest.", "r²SCAN": 2.67, "r²SCAN+rVV10": 2.79, "PBEsol": 2.86, "RPBE": 2.47}, {"member": "C49 TiSi₂ (Ti site)", "note": "That vacancy isn't a plain one: with the guest a host atom leaves its site.", "r²SCAN": 0.76, "r²SCAN+rVV10": 0.84, "PBEsol": 0.96, "RPBE": 0.81}, {"member": "TiSi (Si site)", "r²SCAN": 3.73, "r²SCAN+rVV10": 3.82, "PBEsol": 3.64, "RPBE": 3.34}, {"member": "TiSi (Ti site)", "note": "That vacancy isn't a plain one: with the guest a host atom leaves its site.", "r²SCAN": 1.12, "r²SCAN+rVV10": 1.2, "PBEsol": 1.38, "RPBE": 1.12}, {"member": "TiSi₂ (Si site)", "r²SCAN": 1.29, "r²SCAN+rVV10": 1.34, "PBEsol": 1.35, "RPBE": 1.2}, {"member": "TiSi₂ (Ti site)", "r²SCAN": 0.34, "r²SCAN+rVV10": 0.33, "PBEsol": 0.22, "RPBE": 0.29}, {"member": "Ti₅Si₃ (Si site)", "r²SCAN": 1.78, "r²SCAN+rVV10": 1.83, "PBEsol": 1.71, "RPBE": 1.53}, {"member": "Ti₅Si₃ (Ti site)", "note": "Ti has 2 kinds of site, and its lowest vacancy found is on the Wyckoff site 4d with or without the guest. That vacancy isn't a plain one: with the guest a host atom takes another element's site. The guest is hardly bound, or repelled, at the places tried near that vacancy, and one further off may bind it more.", "r²SCAN": -1.08, "r²SCAN+rVV10": -1.04, "PBEsol": -0.74, "RPBE": -0.98}, {"member": "VSi₂ (Si site)", "r²SCAN": 2.24, "r²SCAN+rVV10": 2.35, "PBEsol": 2.45, "RPBE": 2.11}, {"member": "VSi₂ (V site)", "r²SCAN": 0.46, "r²SCAN+rVV10": 0.44, "PBEsol": 0.35, "RPBE": 0.41}, {"member": "CoSi (Co site)", "note": "Its own record lists a doubt.", "r²SCAN+rVV10": 0.47, "PBEsol": 0.57, "RPBE": 0.4}, {"member": "CoSi (Si site)", "note": "Its own record lists a doubt.", "PBEsol": 4.2, "RPBE": 3.57}, {"member": "CoSi₂ (Co site)", "note": "In the lowest interstitial at least one of the host's atoms has left its own site, which may take a high barrier. The values assume that such an atom stays near, though it may go off altogether and leave the guest with a vacancy. By the quicker settings, the guest in the undisturbed crystal lies about 1.7 eV higher, and would have a higher solution energy, a stronger binding to vacancies and perhaps a lower barrier, by up to that much. Its own record lists a doubt.", "r²SCAN": 1.48, "r²SCAN+rVV10": 1.43, "PBEsol": 1.36, "RPBE": 1.4}, {"member": "CoSi₂ (Si site)", "note": "In the lowest interstitial at least one of the host's atoms has left its own site, which may take a high barrier. The values assume that such an atom stays near, though it may go off altogether and leave the guest with a vacancy. By the quicker settings, the guest in the undisturbed crystal lies about 1.7 eV higher, and would have a higher solution energy, a stronger binding to vacancies and perhaps a lower barrier, by up to that much. Its own record lists a doubt.", "r²SCAN": 1.31, "r²SCAN+rVV10": 1.31, "PBEsol": 1.35, "RPBE": 1.23}, {"member": "NiSi (Ni site)", "r²SCAN": 1.19, "r²SCAN+rVV10": 1.18, "PBEsol": 0.98, "RPBE": 1.08}, {"member": "NiSi (Si site)", "r²SCAN": 2.45, "r²SCAN+rVV10": 2.55, "PBEsol": 2.54, "RPBE": 2.16}, {"member": "NiSi₂ (Ni site)", "r²SCAN": 2.79, "r²SCAN+rVV10": 2.84, "PBEsol": 2.62, "RPBE": 2.45}, {"member": "NiSi₂ (Si site)", "r²SCAN": 2.58, "r²SCAN+rVV10": 2.7, "PBEsol": 2.57, "RPBE": 2.32}, {"member": "Ni₂Si (Ni site)", "note": "Ni has 2 kinds of site, and its lowest vacancy found is on the Wyckoff site 4c alone, and on another site 4c with the guest, so the binding energy includes that move. That vacancy isn't a plain one: with the guest a host atom takes another element's site.", "r²SCAN": 0.74, "r²SCAN+rVV10": 0.83, "RPBE": 0.56}, {"member": "Ni₂Si (Si site)", "r²SCAN": 2.95, "r²SCAN+rVV10": 3.08, "PBEsol": 3.04, "RPBE": 2.57}, {"member": "Ni₃Si (Ni site)", "note": "Its own record lists a doubt.", "r²SCAN": 1.49, "r²SCAN+rVV10": 1.61, "PBEsol": 1.54, "RPBE": 1.17}, {"member": "Ni₃Si (Si site)", "note": "Its own record lists a doubt.", "r²SCAN": 2.2, "r²SCAN+rVV10": 2.36, "PBEsol": 2.31, "RPBE": 1.78}, {"member": "ZrSi₂ (Si site)", "note": "Si has 2 kinds of site, and its lowest vacancy found is on the Wyckoff site 4c with or without the guest.", "r²SCAN": 3.02, "r²SCAN+rVV10": 3.09, "PBEsol": 3.07, "RPBE": 2.89}, {"member": "ZrSi₂ (Zr site)", "note": "That vacancy isn't a plain one: with the guest a host atom leaves its site.", "r²SCAN": 1.45, "r²SCAN+rVV10": 1.51, "PBEsol": 1.55, "RPBE": 1.48}, {"member": "NbSi₂ (Nb site)", "r²SCAN": 0.61, "r²SCAN+rVV10": 0.6, "PBEsol": 0.46, "RPBE": 0.52}, {"member": "NbSi₂ (Si site)", "r²SCAN": 1.71, "r²SCAN+rVV10": 1.81, "PBEsol": 1.97, "RPBE": 1.7}, {"member": "MoSi₂ (Mo site)", "note": "Its own record lists a doubt.", "r²SCAN+rVV10": 0.65, "PBEsol": 0.6, "RPBE": 0.65}, {"member": "MoSi₂ (Si site)", "note": "Its own record lists a doubt.", "r²SCAN+rVV10": 2.92, "PBEsol": 2.93, "RPBE": 2.62}, {"member": "Mo₃Si (Mo site)", "r²SCAN": 3.33, "r²SCAN+rVV10": 3.46, "PBEsol": 3.5, "RPBE": 3.07}, {"member": "Mo₃Si (Si site)", "r²SCAN": 5.25, "r²SCAN+rVV10": 5.42, "PBEsol": 5.35, "RPBE": 4.82}, {"member": "CsCl-type RuSi (Ru site)", "note": "That vacancy isn't a plain one: with the guest a host atom leaves its site.", "r²SCAN": 0.69, "r²SCAN+rVV10": 0.72, "PBEsol": 0.72, "RPBE": 0.64}, {"member": "CsCl-type RuSi (Si site)", "r²SCAN": 1.41, "r²SCAN+rVV10": 1.54, "PBEsol": 1.68, "RPBE": 1.32}, {"member": "RhSi (Rh site)", "r²SCAN": 0.58, "r²SCAN+rVV10": 0.57, "PBEsol": 0.53, "RPBE": 0.53}, {"member": "RhSi (Si site)", "r²SCAN": 2.43, "r²SCAN+rVV10": 2.57, "PBEsol": 2.62, "RPBE": 2.18}, {"member": "Pd₂Si (Pd site)", "note": "Pd has 2 kinds of site, and its lowest vacancy found is on the Wyckoff site 3g with or without the guest. The guest is hardly bound, or repelled, at the places tried near that vacancy, and one further off may bind it more.", "r²SCAN": -0.05, "r²SCAN+rVV10": -0.04, "PBEsol": -0.06, "RPBE": -0.06}, {"member": "Pd₂Si (Si site)", "note": "Si has 2 kinds of site, and its lowest vacancy found is on the Wyckoff site 2c alone, and on the site 1b with the guest, so the binding energy includes that move.", "r²SCAN": 1.54, "r²SCAN+rVV10": 1.74, "PBEsol": 2.16, "RPBE": 1.33}, {"member": "TaSi₂ (Si site)", "r²SCAN": 2.13, "r²SCAN+rVV10": 2.23, "PBEsol": 2.34, "RPBE": 2.05}, {"member": "TaSi₂ (Ta site)", "r²SCAN": 0.7, "r²SCAN+rVV10": 0.68, "PBEsol": 0.55, "RPBE": 0.6}, {"member": "WSi₂ (Si site)", "note": "Its own record lists a doubt.", "r²SCAN+rVV10": 3.34, "PBEsol": 3.45, "RPBE": 3.08}, {"member": "WSi₂ (W site)", "note": "Its own record lists a doubt.", "r²SCAN+rVV10": 0.81, "PBEsol": 0.8, "RPBE": 0.81}]}]}